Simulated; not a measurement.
{"series": "Local modes of N_O–N_O in bixbyite Sc₂O₃, by charge", "what_changes": "the charge", "about": "These values are gathered from the members' own records, and the series may have further members that aren't given here. A pair of members is compared in the methods that have both. The methods disagree on it if two put it in opposite orders, each by more than any stated margin, and it's otherwise too close to tell if one is within that margin. Signs are counted likewise. A percentage is null where the mean size is within the margin. Agreement between methods doesn't show that they're right.", "quantities": [{"quantity": "the harmonic wavenumber of the highest local vibrational mode of the defect's light atoms and their neighbours, in cm⁻¹", "methods_and_checks": ["Plane-wave PAW DFT in VASP, by finite displacements, in cells of 64 to 224 sites. Each method relaxes the defect itself, on one fixed lattice. A mode counts as local only outside the host's phonon bands, so a defect with none may still vibrate faster than one whose mode lies in a gap between them. Another method's value is for the mode that is highest in r²SCAN, though it may not be that method's own highest. It's r²SCAN's value times their ratio, which may be from a smaller cell or fewer k-points. A small v is a vacancy. For modes of heavier atoms, r²SCAN passed a check against 45 measured lines in semiconductors, with none in an oxide. It found no mode for one. Its harmonic values of the rest were 2.0% off on average and 9% at worst, and its changes between defects in one host were 8% off, with the right sign in 269 of the 270 that were over 3%. HSE06 was about 2% off, and PBEsol and RPBE 3 to 4% too low."], "members": [{"member": "+1", "note": "In r²SCAN it lies 58% above the host's phonon bands. The light atom with the largest share is N (50%), which is nearest to N at 1.37 Å and Sc at 2.10 Å.", "r²SCAN": 1108.0, "HSE06": 1167.0, "PBEsol": 1133.0, "RPBE": 1103.0}, {"member": "+2", "note": "In r²SCAN it lies 108% above the host's phonon bands. The light atom with the largest share is N (50%), which is nearest to N at 1.27 Å and Sc at 2.18 Å.", "r²SCAN": 1462.0, "HSE06": 1537.0, "PBEsol": 1455.0, "RPBE": 1435.0}, {"member": "+3", "note": "In r²SCAN it lies 170% above the host's phonon bands. The light atom with the largest share is N (50%), which is nearest to N at 1.18 Å and Sc at 2.22 Å.", "r²SCAN": 1898.0, "HSE06": 2002.0, "PBEsol": 1851.0, "RPBE": 1834.0}], "agreement": {"margin": 10.0, "all methods": {"on_each_member's_sign": {"agree": 3, "disagree": 0}, "on_each_pair's_order": {"agree": 3, "disagree": 0}}, "HSE06 against r²SCAN": {"on_each_member's_sign": {"agree": 3, "disagree": 0}, "on_each_pair's_order": {"agree": 3, "disagree": 0}, "mean_difference": 79.3, "mean_absolute_difference_as_percent_of_the_mean_size": 5.3, "mean_absolute_difference_in_changes_between_members_as_percent_of_their_mean_size": 5.7}, "PBEsol against r²SCAN": {"on_each_member's_sign": {"agree": 3, "disagree": 0}, "on_each_pair's_order": {"agree": 3, "disagree": 0}, "mean_difference": -9.67, "mean_absolute_difference_as_percent_of_the_mean_size": 1.8, "mean_absolute_difference_in_changes_between_members_as_percent_of_their_mean_size": 9.1}, "RPBE against r²SCAN": {"on_each_member's_sign": {"agree": 3, "disagree": 0}, "on_each_pair's_order": {"agree": 3, "disagree": 0}, "mean_difference": -32.0, "mean_absolute_difference_as_percent_of_the_mean_size": 2.1, "mean_absolute_difference_in_changes_between_members_as_percent_of_their_mean_size": 7.5}}}]}